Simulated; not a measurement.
{"reaction": "WCl6 + Al(N(CH3)2)3 → W(N(CH3)2)Cl5 + Al(N(CH3)2)2Cl", "what": "Exchange of ligands in the gas: Cl on W changes places with N(CH3)2 on the Al of Al(N(CH3)2)3.", "about": "One reaction of two uncharged molecules in the gas. The first is a precursor for atomic layer or chemical vapour deposition, a fragment of one or the product of its earlier exchanges, and the other a co-reactant, etchant, by-product or radical that it may meet. Such reactions run where doses overlap, and are only analogues of those on a surface. The reaction was listed by rule, so the same pair may react faster in another way, and its molecules may never have been made. Each is taken as a monomer, though some, such as BH3 and many of Al's, dimerise. Formulas show which atoms are joined, and no multiple bonds.", "method": {"program": "PySCF 2.15.1, in Gaussian basis sets with density fitting. Elements beyond Kr have scalar-relativistic core potentials, and lighter ones no relativity.", "search": "The learned potential OrbMol-v2 searched each molecule's shapes, conformers and spins. It sought the path from random guesses with the bonds half made, and by drawing the free molecules together, and followed each saddle down on both sides. Isomers of one complex are taken to interconvert freely.", "structures": "The lowest few forms of each molecule and the lowest path's saddles were relaxed in ωB97X-D3(BJ), in def2-TZVP with def2-SVP on C and H. So were that path's intermediates, and the reactants' complex and the deepest one where the potential binds them by over 34 kJ/mol, in one whole spin. That functional also gave the harmonic vibrations (by finite differences), the dipoles, the Mayer bond orders and the Hirshfeld charges, whose free atoms are spherical, spin-restricted Hartree–Fock ones. A structure that is marked as repeated is ωB97X-V's instead, as are its vibrations.", "energies": "Single points on those structures in def2-TZVPD, with no counterpoise correction. ωB97M-V is the main method, and each molecule has the spin that is lowest in it. Open shells are unrestricted, and so is a singlet saddle, pair's complex or molecule with a partly filled d shell, where ωB97X-D3(BJ) finds that lower. Those states were tested for stability only in that functional, from which the others start. The d⁰ molecules of Cr, Ru and Os were tested too, unless a doubt says otherwise, but are taken as open shells only where all four functionals prefer that by 8 kJ/mol or more, since exact exchange favours it. Other singlet molecules are restricted and untested. r²SCAN has no exact exchange, and usually puts barriers too low. Spin–orbit coupling is left out, but for the levels of free O, OH and halogen atoms, which are from separate first-order PBE0 runs in our DFT code.", "thermal_terms": "Ideal gases at 1 bar, of rigid rotors with unscaled harmonic vibrations, each in one conformer. The entropy of modes under about 100 cm⁻¹ is damped by Grimme's formula. All the methods share these terms.", "rates": "Transition-state theory from the free reactants over each saddle, with Eckart's tunnelling. That is in series with their meeting, as hard spheres 5 Å across, and with the products' parting, by detailed balance with such a meeting (or for a single product, with its falling apart at kT/h). They're forward rates, in the limit of high pressure, with any complex in a steady state. An error of 10 kJ/mol changes one eightfold at 300 °C. The shared entropies' error can be tenfold too, and isn't in the spread."}, "known_errors": ["Against measurements on small molecules, ωB97M-V missed three of our five marks. Its reaction enthalpies are off by 7 kJ/mol on average (8%) in 27 cases with no transition metal, which passed, and by 20 (24%) in 14 with one, which missed. Its 16 rates of abstraction are off threefold on average, which passed. Its 12 other rates are off twentyfold, and their changes between like cases by 106%, which missed. The worst are its only two of transition metals: Ti(NMe2)4 with NH3 is ten million times too slow, for no known reason, and Fe(CO)4 with H2, which changes spin, 20,000 times too fast. Its 20 activation energies are off by 7 kJ/mol (42%), which missed. In that order CCSD(T), which lacks that Ti case, is off by 6%, 16%, elevenfold, eightfold and 21%. Four more cases have no calculated rate. Nearly all the rates are of silanes and germanes, and none is of Mo, W, Ru, Rh or Ir, nor of an exchange between centres, a silylation, an addition to an oxo or a transfer of O.", "In 47 random cases with a rate, most of them small, a separate search from other random starts gave one over ten times higher in 1 (2%), by 300,000 times, and over ten times lower in 2.", "DFT refines only the potential's lowest saddle for a stage, unless that fails. "], "molecules": {"WCl6": {"spin": "singlet", "reacting_bonds": ["W–Cl 2.27 Å, order 1.17"], "charges_e": ["W +0.57"], "dipole_D": 0.01, "symmetry_number": 24}, "Al(N(CH3)2)3": {"spin": "singlet", "reacting_bonds": ["Al–N 1.78 Å, order 1.11"], "charges_e": ["Al +0.58"], "dipole_D": 0.0, "symmetry_number": 6}, "W(N(CH3)2)Cl5": {"spin": "singlet", "reacting_bonds": ["W–N 1.92 Å, order 1.31"], "charges_e": ["W +0.58"], "dipole_D": 5.83, "symmetry_number": 2}, "Al(N(CH3)2)2Cl": {"spin": "singlet", "reacting_bonds": ["Al–Cl 2.10 Å, order 1.13"], "charges_e": ["Al +0.57"], "dipole_D": 2.26, "symmetry_number": 2}}, "reaction_enthalpy_at_298_K_kJ_mol": {"ωB97M-V": -123.9, "PW6B95-D3(BJ)": -117.7, "PBE0-D3(BJ)": -117.4, "r²SCAN-D4": -114.0, "range": "9.9 kJ/mol, 8% of their mean size", "signs": "agree"}, "of_which_zero_point_kJ_mol": 2.2, "reaction_entropy_at_298_K_J_mol_K": 33.4, "ωB97M-V_reaction_free_energy_at_1_bar_kJ_mol": {"100 °C": -136.3, "200 °C": -139.5, "300 °C": -142.7, "400 °C": -145.9}, "paths": [{"whole_spin": "singlet", "tries": 288, "path": "The lowest found. A lower one may exist.", "stages": [{"repeated": "So it was repeated in ωB97X-V, which gave any structure and vibrations here.", "saddle_between": "the reactants' complex and an intermediate with both the old and the new bonds, by descents in DFT", "imaginary_mode_cm-1": "87i", "enthalpy_over_the_free_reactants_at_298_K_kJ_mol": {"ωB97M-V": 8.9, "PW6B95-D3(BJ)": -9.7, "PBE0-D3(BJ)": -9.6, "r²SCAN-D4": -21.9, "range": "30.8 kJ/mol, 246% of their mean size", "signs": "differ"}, "of_which_zero_point_kJ_mol": -0.5, "entropy_at_298_K_J_mol_K": -171.4, "parting": ["W–Cl 2.41 Å, order 0.79", "Al–N 1.83 Å, order 0.94"], "forming": ["W–N 3.64 Å, order 0.17", "Al–Cl 2.54 Å, order 0.33"], "charge_on_the_first_reactants_atoms_e": 0.17, "structure_Å": "W 0.00 0.00 0.00; Cl 1.92 -1.02 0.63; Cl -0.66 -2.05 -0.75; Cl 0.40 0.29 -2.25; Cl 0.91 2.12 -0.05; Cl -2.16 0.62 0.02; Cl -0.09 0.62 2.33; Al -1.39 -1.07 3.69; C -0.20 -1.14 6.27; H -1.25 -0.89 6.51; H 0.07 -2.05 6.84; H 0.44 -0.31 6.64; N -0.04 -1.34 4.84; C 1.32 -1.67 4.49; H 1.44 -1.78 3.40; H 1.66 -2.61 4.96; H 2.03 -0.87 4.81; C -2.53 1.21 4.88; H -3.02 2.04 4.32; H -1.46 1.44 4.93; H -2.92 1.25 5.92; N -2.77 -0.08 4.26; C -4.18 -0.42 4.24; H -4.34 -1.44 3.86; H -4.62 -0.38 5.26; H -4.77 0.28 3.61; C -2.95 -2.34 1.64; H -2.81 -2.60 0.57; H -3.60 -3.13 2.08; H -3.50 -1.39 1.69; N -1.67 -2.25 2.33; C -0.96 -3.51 2.27; H -0.70 -3.78 1.23; H -0.02 -3.46 2.85; H -1.56 -4.35 2.68"}, {"imaginary_mode_cm-1": "32i", "enthalpy_over_the_free_reactants_at_298_K_kJ_mol": {"ωB97M-V": -51.0, "PW6B95-D3(BJ)": -44.4, "PBE0-D3(BJ)": -36.8, "r²SCAN-D4": -27.0, "range": "24.0 kJ/mol, 60% of their mean size", "signs": "agree"}, "of_which_zero_point_kJ_mol": 11.8, "entropy_at_298_K_J_mol_K": -210.2, "parting": ["W–Cl 2.59 Å, order 0.60", "Al–N 1.98 Å, order 0.57"], "forming": ["W–N 2.34 Å, order 0.61", "Al–Cl 2.21 Å, order 0.69"], "charge_on_the_first_reactants_atoms_e": 0.06, "structure_Å": "W 0.00 0.00 0.00; Cl 1.56 1.71 -0.18; Cl -2.34 -0.80 -0.78; Cl -1.19 1.26 1.45; Cl 0.61 -1.26 -1.77; Cl -0.70 -1.84 1.29; Cl 1.89 -0.72 1.15; Al -2.57 0.83 -2.26; C -3.83 0.54 -4.78; H -3.60 1.17 -5.66; H -4.26 -0.41 -5.16; H -4.61 1.04 -4.19; N -2.65 0.29 -3.96; C -1.68 -0.50 -4.67; H -2.14 -1.41 -5.11; H -0.88 -0.85 -4.00; H -1.20 0.05 -5.51; C -4.25 3.09 -2.47; H -3.93 4.01 -1.93; H -3.75 3.10 -3.45; H -5.33 3.18 -2.65; N -3.92 1.89 -1.72; C -4.53 1.89 -0.41; H -4.29 0.97 0.14; H -5.63 1.96 -0.48; H -4.20 2.75 0.21; C 0.08 1.65 -2.83; H 0.96 2.25 -2.58; H 0.41 0.69 -3.24; H -0.49 2.17 -3.61; N -0.80 1.46 -1.65; C -1.11 2.84 -1.17; H -0.21 3.33 -0.77; H -1.47 3.43 -2.03; H -1.89 2.84 -0.42"}], "lowest_complexes_found": [{"what": "the products' complex", "enthalpy_over_the_free_reactants_at_298_K_kJ_mol": {"ωB97M-V": -176.2, "PBE0-D3(BJ)": -168.7, "r²SCAN-D4": -168.7, "range": "7.5 kJ/mol, 4% of their mean size", "signs": "agree"}, "entropy_at_298_K_J_mol_K": -147.7, "parting": ["W–Cl 4.29 Å, order 0.00", "Al–N 3.89 Å, order 0.00"], "forming": ["W–N 1.89 Å, order 1.41", "Al–Cl 2.14 Å, order 1.01"], "other_bonds_between_the_two": ["Cl–Al 2.46 Å, order 0.43"], "charge_on_the_first_reactants_atoms_e": -0.15}, {"what": "an intermediate with both the old and the new bonds", "enthalpy_over_the_free_reactants_at_298_K_kJ_mol": {"ωB97M-V": -58.3, "PW6B95-D3(BJ)": -55.8, "PBE0-D3(BJ)": -41.6, "r²SCAN-D4": -33.8, "range": "24.5 kJ/mol, 52% of their mean size", "signs": "agree"}, "entropy_at_298_K_J_mol_K": -204.9, "parting": ["W–Cl 2.60 Å, order 0.60", "Al–N 1.97 Å, order 0.59"], "forming": ["W–N 2.28 Å, order 0.62", "Al–Cl 2.24 Å, order 0.69"], "charge_on_the_first_reactants_atoms_e": 0.05}]}], "rates": {"°C": [100, 200, 300, 400], "log10_rate_constant_cm3_per_molecule_and_s": {"ωB97M-V": [-16.7, -16.4, -16.1, -15.9], "PW6B95-D3(BJ)": [-14.1, -14.3, -14.4, -14.5], "PBE0-D3(BJ)": [-14.1, -14.3, -14.5, -14.6], "r²SCAN-D4": [-13.6, -14.2, -14.5, -14.7], "range": [3.1, 2.2, 1.7, 1.4]}, "ωB97M-V_log10_chance_per_collision": [-7.0, -6.7, -6.5, -6.3], "ωB97M-V_limited_at_300_°C_by": "a saddle", "ωB97M-V_tunnelling_factor_at_the_highest_saddle": [1.0, 1.0, 1.0, 1.0]}, "notes_on_the_results": {"doubts": ["A complex didn't converge in PW6B95-D3(BJ)."]}, "run_times": ["search over shapes, conformers and spins, with the learned potential OrbMol-v2, 3 runs (7 to 20 atoms): 20 to 57 s each on 4 vCPUs (AMD EPYC).", "ωB97X-D3(BJ) relaxations and vibrations, and single points in four functionals, in PySCF, 2 runs (7 to 20 atoms): 543 to 1,005 s each on 8 vCPUs (AMD EPYC).", "search over shapes, conformers and spins, with the learned potential OrbMol-v2 (28 atoms): 123 s on 16 vCPUs (AMD EPYC).", "ωB97X-D3(BJ) relaxations and vibrations, and single points in four functionals, in PySCF, 2 runs (15 to 28 atoms): 1,049 to 1,302 s each on 16 vCPUs (AMD EPYC).", "search for a reaction's path, with the learned potential OrbMol-v2, 2 runs (35 atoms): 2,706 to 3,139 s each on 16 vCPUs (AMD EPYC, Intel Xeon).", "ωB97X-D3(BJ) saddle search and vibrations, and single points in four functionals, in PySCF, 2 runs (35 atoms): 20,059 to 43,644 s each on 32 vCPUs (AMD EPYC, Intel Xeon).", "ωB97X-V saddle search and vibrations, and single points in four functionals, in PySCF (35 atoms): 56,018 s on 32 vCPUs (AMD EPYC).", "ωB97X-D3(BJ) relaxation of a complex, its vibrations, and single points in four functionals, in PySCF, 2 runs (35 atoms): 14,225 to 21,472 s each on 32 vCPUs (AMD EPYC)."]}